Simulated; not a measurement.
{"series": "Pairs of Al on a site of Sc with a defect on a site of O in bixbyite Sc2O3, at the charge -1", "what_changes": "the partner", "about": "These values are gathered from the members' own records, and the series may have further members that aren't given here. A pair of members is compared in the methods that have both. The methods disagree on it if two put it in opposite orders, each by more than any stated margin, and it's otherwise too close to tell if one is within that margin. Signs are counted likewise. A percentage is null where the mean size is within the margin. Agreement between methods doesn't show that they're right.", "quantities": [{"quantity": "the relaxation volume with the Fermi level tied to the valence band's edge, in Å³", "methods_and_checks": ["Plane-wave PAW DFT, from supercells' stresses, with each method on its own lattice. Against measurements, and as a share of their mean size, HSE06 missed the volumes of 12 dopants in Si, Ge, GaAs and diamond by 20% on average, the pressure shifts of 16 levels in Si, Ge, GaAs and InP by 19%, and the traceless dipoles of 6 defects in Si and diamond by 26%, with every clear sign right. Most of those levels' shifts are largely the band's own. No other host was checked, and so no oxide or nitride."], "members": [{"member": "F on a site of O", "HSE06": -2.5, "DD-r²SCAN": -3.0, "r²SCAN": -2.9}, {"member": "N on a site of O", "note": "In the search this pair lay above its separated parts at every Fermi level, so it isn't bound, and would last only while they can't move.", "HSE06": -4.7, "DD-r²SCAN": -4.8, "r²SCAN": -4.8}], "agreement": {"margin": 0.7, "all methods": {"on_each_member's_sign": {"agree": 2, "disagree": 0}, "on_each_pair's_order": {"agree": 1, "disagree": 0}}, "DD-r²SCAN against HSE06": {"on_each_member's_sign": {"agree": 2, "disagree": 0}, "on_each_pair's_order": {"agree": 1, "disagree": 0}, "mean_difference": -0.3, "mean_absolute_difference_as_percent_of_the_mean_size": 8.3, "mean_absolute_difference_in_changes_between_members_as_percent_of_their_mean_size": 18.2}, "r²SCAN against HSE06": {"on_each_member's_sign": {"agree": 2, "disagree": 0}, "on_each_pair's_order": {"agree": 1, "disagree": 0}, "mean_difference": -0.25, "mean_absolute_difference_as_percent_of_the_mean_size": 6.9, "mean_absolute_difference_in_changes_between_members_as_percent_of_their_mean_size": 13.6}}}]}